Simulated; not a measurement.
{"subject": "Diffusion of Zn in place of Al, with one Al vacancy, along the Σ3 (111)[1-10] symmetric tilt boundary of IrAl (CsCl type)", "series": ["Vacancies, alone or with a guest, diffusing along the Σ3 (111)[1-10] symmetric tilt boundary of IrAl (CsCl type), in which the moving element changes", "Diffusion of Zn in place of Al, with one Al vacancy, along grain boundaries of IrAl (CsCl type), in which the boundary changes"], "method": "Plane-wave PAW r²SCAN, at a cutoff of 570 eV, with no spin–orbit coupling, zero-point energy, tunnelling or entropy. The periodic cell has 128 sites and one defect, 8.5 Å from its images. Its size is fixed, as are the atoms at its second boundary, 14.5 Å away. The perfect crystal's cell has 128 sites, and meshes that are about as dense. The perfect crystal's lowest form was also relaxed in r²SCAN in a cell of 432 sites. That changes its lowest energy by -0.14 eV in r²SCAN, and the segregation energies count from there. PBEsol and RPBE take r²SCAN's change. The perfect crystal's barriers are still the smaller cell's. A learned potential proposed the defect's forms and the hops between them, some of several atoms at once, within about 4.5 Å of the boundary. An optimiser of ours then relaxed on r²SCAN's forces the forms that might be lowest, and the forms and saddles of the lowest routes, aiming at 0.03 eV/Å, on 6 k-points and with a Gaussian smearing of 0.25 eV. Those runs had no spin. Hops in which atoms pass from site to site in a ring round the cell, or that take an antisite about half its width from the rest of the defect, were left out. Each relaxed hop was traced from end to end, in steps that move no atom by more than about 1 Å, so a short one may have no points but its ends and its top. No frequencies were calculated. Each energy is a single point on 32 k-points, with a search for lower electronic states, extrapolated from a smearing of 0.15 eV. There the program solves a few k-points and interpolates to the rest, and the search's trials take a coarser mesh. The other methods are such single points on r²SCAN's deciding structures, on 32 k-points, scaled to their own volume of IrAl: PBEsol (330 eV, lengths × 0.9984) and RPBE (330 eV, lengths × 1.0128). Lengths, charges and moments are r²SCAN's. A route is a chain of hops that carries Zn on without end, at least partly along the named direction, and its migration barrier is its highest point over that defect's lowest form. A guest and its vacancy or extra atom travel together, within about half the cell's width, so routes on which they part are left out. Of the host's atoms only Al was sent from site to site, so forms and routes with antisites weren't sought, though any that turned up count. They could raise or lower the barrier. Each migration barrier counts from the lowest state in its own cell, so where the boundary binds the mover it can have a higher one than the crystal and still carry more.", "known_errors": "In random cases without a gap, a second search, twice as hard and on another potential, changed the easiest direction's value by 0.03 eV on average (2% of the mean value), and by over 0.1 eV in 4 of 32, and the other direction's by 0.02 eV on average (1% of the mean value), and by over 0.1 eV in 3 of 32. In tests, mostly of metals' grain boundaries, a new search in a cell of about twice the area changed the easiest direction's value by 0.15 eV on average (8% of the mean value), and by over 0.1 eV in 7 of 12, and the other direction's by 0.13 eV on average (6% of the mean value), and by over 0.1 eV in 3 of 11. One ordered boundary or interface at 0 K isn't a real one, which is more disordered and has many routes. Perfect IrAl is barely stable against vacancies, and in r²SCAN slightly unstable. ", "lab_check": "Too few measurements could be compared to pass or fail our migration barriers in conducting compounds. The mean error of r²SCAN was 1.56 eV for 3 loosely measured activation energies of guests in films of TiN (205% of their size, with all of ours too high). Such measurements disagree widely, and a film may have open gaps between its grains.", "clean_boundary": {"method": "r²SCAN", "crystal": "CsCl type", "sigma": 3, "disorientation_deg": 60.0, "energy_J_m2": 1.556, "excess_volume_A": 0.63, "work_of_separation_J_m2": 3.53, "roomiest_hole_radius_A": 2.11, "roomiest_hole_radius_in_the_bulk_A": 1.67, "repeat_in_coincidence_cells": 1, "found_by": "A search of 949 trials on interatomic potentials, ranked by the learned PET-MAD, varied the grains' slide, the boundary's number of atoms and its repeat, at the crystal's composition. r²SCAN relaxed the lowest candidates, and this is the lowest of those that ended soundly, or the simplest that ties with it."}, "in_the_perfect_crystal": [{"defect": "Zn in place of Al, with one Al vacancy", "searched": {"PET-MAD": {"starts": 20, "forms": 6, "paths": 6}, "r²SCAN": {"forms": 6, "paths": 2, "further_tops_looked_at": 1}}, "forms": [{"form": "A", "Zn": {"neighbours_A": {"Ir": [2.62, 2.62, 2.62, 2.62, 2.62, 2.62, 2.62, 2.62], "Al": [2.97, 2.97, 2.98, 2.98, 2.98, 2.98]}, "next_atom_beyond_those_A": 4.23, "Voronoi_volume_A3": 13.7, "from_the_nearest_Al_site_A": 0.0, "Bader_charge_e": 0.64}, "emptiest_Al_site_before_it_was_emptied": {"neighbours_A": {"Ir": [2.59, 2.59, 2.59, 2.59, 2.59, 2.59, 2.59, 2.59], "Al": [2.99, 2.99, 2.99, 2.99, 2.99, 2.99]}, "next_atom_beyond_those_A": 4.23, "Voronoi_volume_A3": 13.4}, "nearest_atom_to_that_site_now_A": 2.6, "Zn_to_that_A": 8.47, "over_the_lowest_form_eV": {"r²SCAN": 0.0}}, {"form": "B", "Zn": {"neighbours_A": {"Ir": [2.61, 2.61, 2.61, 2.61, 2.62, 2.62, 2.62, 2.62], "Al": [2.97, 2.97, 2.98, 2.98, 2.99, 2.99]}, "next_atom_beyond_those_A": 4.23, "Voronoi_volume_A3": 13.6, "from_the_nearest_Al_site_A": 0.0, "Bader_charge_e": 0.64}, "emptiest_Al_site_before_it_was_emptied": {"neighbours_A": {"Ir": [2.59, 2.59, 2.59, 2.59, 2.59, 2.59, 2.59, 2.59], "Al": [2.99, 2.99, 2.99, 2.99, 2.99, 2.99]}, "next_atom_beyond_those_A": 4.23, "Voronoi_volume_A3": 13.4}, "nearest_atom_to_that_site_now_A": 2.59, "Zn_to_that_A": 6.69, "over_the_lowest_form_eV": {"r²SCAN": 0.03}}, {"form": "C", "Zn": {"neighbours_A": {"Ir": [2.6, 2.6, 2.62, 2.62, 2.62, 2.62, 2.63, 2.63], "Al": [2.95, 2.95, 2.97, 2.97, 2.99, 2.99]}, "next_atom_beyond_those_A": 4.21, "Voronoi_volume_A3": 13.6, "from_the_nearest_Al_site_A": 0.02, "Bader_charge_e": 0.63}, "emptiest_Al_site_before_it_was_emptied": {"neighbours_A": {"Ir": [2.59, 2.59, 2.59, 2.59, 2.59, 2.59, 2.59, 2.59], "Al": [2.99, 2.99, 2.99, 2.99, 2.99, 2.99]}, "next_atom_beyond_those_A": 4.23, "Voronoi_volume_A3": 13.4}, "nearest_atom_to_that_site_now_A": 2.58, "Zn_to_that_A": 4.22, "over_the_lowest_form_eV": {"r²SCAN": 0.07}}, {"form": "D", "Zn": {"neighbours_A": {"Ir": [2.58, 2.58, 2.58, 2.58, 2.65, 2.65, 2.65, 2.65], "Al": [2.96, 2.96, 2.96, 2.96, 3.05]}, "next_atom_beyond_those_A": 4.13, "Voronoi_volume_A3": 14.0, "from_the_nearest_Al_site_A": 0.07, "Bader_charge_e": 0.61}, "emptiest_Al_site_before_it_was_emptied": {"neighbours_A": {"Ir": [2.59, 2.59, 2.59, 2.59, 2.59, 2.59, 2.59, 2.59], "Al": [2.99, 2.99, 2.99, 2.99, 2.99, 2.99]}, "next_atom_beyond_those_A": 4.23, "Voronoi_volume_A3": 13.4}, "nearest_atom_to_that_site_now_A": 2.6, "Zn_to_that_A": 2.93, "over_the_lowest_form_eV": {"r²SCAN": 0.17}}], "main_hops": [{"hop": 1, "between_forms": ["D", "D"], "atoms_that_move_A": [["Zn", 2.86]], "Zn_at_the_top": {"neighbours_A": {"Ir": [2.32, 2.32, 2.32, 2.33]}, "next_atom_beyond_those_A": 3.3, "Voronoi_volume_A3": 17.4, "Bader_charge_e": 0.53}, "top_over_its_two_ends_eV": {"r²SCAN": [1.94, 1.94]}, "top_over_the_lowest_form_eV": {"r²SCAN": 2.11}}, {"hop": 2, "between_forms": ["C", "D"], "atoms_that_move_A": [["Al", 2.86]], "Al_at_the_top": {"neighbours_A": {"Ir": [2.3, 2.3, 2.31, 2.31]}, "next_atom_beyond_those_A": 3.28, "Voronoi_volume_A3": 17.2, "Bader_charge_e": 2.18}, "top_over_its_two_ends_eV": {"r²SCAN": [2.51, 2.41]}, "top_over_the_lowest_form_eV": {"r²SCAN": 2.58}}], "lowest_route_in_any_direction": {"hops_in_a_repeat": 5, "repeat_A": 2.99, "highest_hop": 2, "migration_barrier_eV": {"r²SCAN": 2.58, "PBEsol": 2.53, "RPBE": 2.28}}}], "at_the_boundary": [{"defect": "Zn in place of Al, with one Al vacancy", "searched": {"PET-MAD": {"starts": 47, "forms": 20, "paths": 40}, "r²SCAN": {"forms": 6, "paths": 4, "further_tops_looked_at": 2}}, "forms": [{"form": "A", "Zn": {"height_A": 0.05, "neighbours_A": {"Ir": [2.76, 2.76, 2.78, 2.79, 2.8, 2.8, 2.89, 2.99], "Al": [3.13, 3.13, 3.13, 3.14, 3.14, 3.14]}, "next_atom_beyond_those_A": 4.23, "Voronoi_volume_A3": 17.6, "from_the_nearest_Al_site_A": 0.05, "Bader_charge_e": 0.63}, "emptiest_Al_site_before_it_was_emptied": {"height_A": 3.79, "neighbours_A": {"Ir": [2.5, 2.58, 2.58, 2.58, 2.59, 2.6, 2.6, 2.6], "Al": [2.98, 2.98, 2.98, 3.05, 3.05, 3.05]}, "next_atom_beyond_those_A": 4.22, "Voronoi_volume_A3": 13.3}, "nearest_atom_to_that_site_now_A": 2.4, "Zn_to_that_A": 4.47, "over_the_lowest_form_eV": {"r²SCAN": 0.0}}, {"form": "B", "Zn": {"height_A": 0.05, "neighbours_A": {"Ir": [2.76, 2.77, 2.77, 2.77, 2.77, 2.82, 2.88, 3.0], "Al": [3.11, 3.11, 3.12, 3.15, 3.15]}, "next_atom_beyond_those_A": 4.22, "Voronoi_volume_A3": 18.2, "from_the_nearest_Al_site_A": 0.06, "Bader_charge_e": 0.61}, "emptiest_Al_site_before_it_was_emptied": {"height_A": 1.96, "neighbours_A": {"Ir": [2.53, 2.53, 2.53, 2.65, 2.65, 2.65, 2.7], "Al": [3.05, 3.05, 3.05, 3.13, 3.13, 3.13]}, "next_atom_beyond_those_A": 3.92, "Voronoi_volume_A3": 15.2}, "nearest_atom_to_that_site_now_A": 2.6, "Zn_to_that_A": 3.09, "over_the_lowest_form_eV": {"r²SCAN": 0.2}}, {"form": "C", "Zn": {"height_A": 1.83, "neighbours_A": {"Ir": [2.56, 2.56, 2.59, 2.66, 2.72, 2.72, 2.82], "Al": [3.03, 3.03, 3.09, 3.09, 3.15]}, "next_atom_beyond_those_A": 3.74, "Voronoi_volume_A3": 16.6, "from_the_nearest_Al_site_A": 0.14, "Bader_charge_e": 0.57}, "emptiest_Al_site_before_it_was_emptied": {"height_A": 0.0, "neighbours_A": {"Ir": [2.76, 2.76, 2.76, 2.76, 2.76, 2.76, 2.97, 2.97], "Al": [3.13, 3.13, 3.13, 3.13, 3.13, 3.13]}, "next_atom_beyond_those_A": 4.23, "Voronoi_volume_A3": 17.4}, "nearest_atom_to_that_site_now_A": 2.78, "Zn_to_that_A": 3.01, "over_the_lowest_form_eV": {"r²SCAN": 0.32}}, {"form": "D", "Zn": {"height_A": 1.88, "neighbours_A": {"Ir": [2.55, 2.55, 2.55, 2.68, 2.68, 2.68, 2.78], "Al": [3.08, 3.08, 3.08, 3.12, 3.12, 3.12]}, "next_atom_beyond_those_A": 4.02, "Voronoi_volume_A3": 15.8, "from_the_nearest_Al_site_A": 0.08, "Bader_charge_e": 0.59}, "emptiest_Al_site_before_it_was_emptied": {"height_A": 1.96, "neighbours_A": {"Ir": [2.53, 2.53, 2.53, 2.65, 2.65, 2.65, 2.7], "Al": [3.05, 3.05, 3.05, 3.13, 3.13, 3.13]}, "next_atom_beyond_those_A": 3.92, "Voronoi_volume_A3": 15.2}, "nearest_atom_to_that_site_now_A": 2.59, "Zn_to_that_A": 3.83, "over_the_lowest_form_eV": {"r²SCAN": 0.45}}], "main_hops": [{"hop": 1, "between_forms": ["B", "C"], "atoms_that_move_A": [["Zn", 2.97]], "Zn_at_the_top": {"height_A": 0.54, "neighbours_A": {"Ir": [2.48, 2.48, 2.82, 2.82, 3.05, 3.1], "Al": [2.67, 2.86, 2.86]}, "next_atom_beyond_those_A": 3.54, "Voronoi_volume_A3": 19.4, "Bader_charge_e": 0.43}, "top_over_its_two_ends_eV": {"r²SCAN": [0.54, 0.43]}, "top_over_the_lowest_form_eV": {"r²SCAN": 0.74}}, {"hop": 2, "between_forms": ["D", "C"], "atoms_that_move_A": [["Al", 3.05]], "Al_at_the_top": {"height_A": 0.58, "neighbours_A": {"Ir": [2.42, 2.42]}, "next_atom_beyond_those_A": 2.7, "Voronoi_volume_A3": 19.7, "Bader_charge_e": 1.96}, "top_over_its_two_ends_eV": {"r²SCAN": [0.72, 0.85]}, "top_over_the_lowest_form_eV": {"r²SCAN": 1.17}}], "lowest_route_along_[1-10]": {"hops_in_a_repeat": 8, "repeat_A": {"[1-10]": 2.12, "[11-2]": 3.67}, "highest_hop": 2, "migration_barrier_eV": {"r²SCAN": 1.17, "PBEsol": 1.17, "RPBE": 1.11}}, "lowest_route_along_[11-2]": {"hops_in_a_repeat": 8, "repeat_A": {"[1-10]": 2.12, "[11-2]": 3.67}, "highest_hop": 2, "migration_barrier_eV": {"r²SCAN": 1.17, "PBEsol": 1.17, "RPBE": 1.11}}}], "result": {"in the perfect crystal": {"migration_barrier_eV": {"r²SCAN": 2.58, "PBEsol": 2.53, "RPBE": 2.28}}, "easiest_top_over_the_lowest_state_in_the_perfect_crystal_eV": {"r²SCAN": 3.37, "PBEsol": 3.27, "RPBE": 2.97}, "with_the_segregation_energy_counted": {"about": "That difference plus the segregation energy is the change in the activation energy of the flux that this defect carries, while it's dilute and in equilibrium with the perfect crystal. A strongly bound one soon fills its sites, and then gains less. Another defect may carry more."}, "log10_rates": {"about": "The common logarithm of (kT/h) exp(−E/kT), per second, with that migration barrier as E. The prefactor is assumed, and entropies and correlation are left out, so it may be off by a few powers of ten. It's for a defect that is already there.", "at_100_C": {"easiest direction": {"r²SCAN": -2.9, "PBEsol": -2.9}, "perfect crystal": {"r²SCAN": -22.0, "PBEsol": -21.3, "RPBE": -17.9, "spread": 4.1}}, "at_400_C": {"easiest direction": {"r²SCAN": 4.4, "PBEsol": 4.4, "RPBE": 4.8, "spread": 0.4}, "perfect crystal": {"r²SCAN": -6.2, "PBEsol": -5.8, "RPBE": -3.9, "spread": 2.3}}}}, "structures": {"of": "Zn in place of Al, with one Al vacancy, at the boundary, relaxed in r²SCAN", "cell_A": [[8.4672, 0.0, 0.0], [4.2336, 7.3328, 0.0], [0.0, 0.0, 28.9184]], "boundary_at_z_A": 14.46, "symbols": "Ir Ir Ir Ir Ir Ir Ir Ir Al Al Al Al Al Al Al Al Al Al Al Al Ir Ir Ir Ir Ir Ir Ir Ir Ir Ir Ir Ir Ir Ir Ir Ir Ir Ir Ir Ir Ir Ir Ir Ir Ir Ir Ir Ir Ir Ir Ir Ir Ir Ir Ir Ir Ir Ir Ir Ir Ir Ir Ir Ir Ir Ir Ir Ir Ir Ir Ir Ir Ir Ir Ir Ir Al Al Al Al Al Al Al Al Al Al Al Al Al Al Al Al Al Al Al Al Al Al Al Al Al Al Al Al Al Al Al Al Al Al Al Al Al Al Al Al Al Al Al Al Al Al Al Al Al Al Zn", "lowest_form_A": [[3.18, 3.06, 1.29], [3.18, 3.06, 27.63], [5.29, 6.72, 1.29], [5.29, 6.72, 27.63], [7.41, 3.06, 1.29], [7.41, 3.06, 27.63], [9.53, 6.72, 1.29], [9.53, 6.72, 27.63], [3.18, 0.61, 0.0], [1.06, 1.83, 1.96], [1.06, 1.83, 26.96], [5.29, 4.28, 0.0], [3.18, 5.5, 1.96], [3.18, 5.5, 26.96], [7.41, 0.61, 0.0], [5.29, 1.83, 1.96], [5.29, 1.83, 26.96], [9.53, 4.28, 0.0], [7.41, 5.5, 1.96], [7.41, 5.5, 26.96], [3.18, 0.61, 2.98], [1.06, 1.83, 4.67], [3.18, 3.06, 6.38], [3.18, 0.61, 8.09], [1.06, 1.84, 9.81], [3.18, 3.05, 11.51], [3.18, 0.6, 13.08], [3.18, 0.57, 15.64], [3.18, 3.05, 17.4], [1.06, 1.83, 19.1], [3.18, 0.61, 20.81], [3.18, 3.06, 22.52], [1.06, 1.83, 24.24], [3.18, 0.61, 25.94], [5.29, 4.28, 2.97], [3.18, 5.5, 4.65], [5.29, 6.72, 6.38], [5.29, 4.28, 8.08], [3.18, 5.5, 9.78], [5.3, 6.73, 11.51], [5.33, 4.29, 13.19], [5.32, 4.29, 15.72], [5.29, 6.72, 17.41], [3.18, 5.5, 19.1], [5.29, 4.28, 20.82], [5.29, 6.72, 22.53], [3.18, 5.5, 24.24], [5.29, 4.28, 25.94], [7.41, 0.61, 2.97], [5.29, 1.83, 4.67], [7.41, 3.06, 6.39], [7.41, 0.6, 8.08], [5.3, 1.84, 9.81], [7.41, 3.06, 11.52], [7.41, 0.62, 13.17], [7.41, 0.61, 15.74], [7.41, 3.05, 17.41], [5.29, 1.83, 19.1], [7.41, 0.61, 20.82], [7.41, 3.06, 22.53], [5.29, 1.83, 24.24], [7.41, 0.61, 25.94], [9.52, 4.28, 2.97], [7.41, 5.5, 4.67], [9.53, 6.72, 6.38], [9.54, 4.28, 8.08], [7.41, 5.5, 9.81], [9.52, 6.73, 11.5], [9.49, 4.29, 13.18], [9.51, 4.29, 15.72], [9.53, 6.72, 17.41], [7.41, 5.5, 19.1], [9.53, 4.28, 20.82], [9.53, 6.72, 22.53], [7.41, 5.5, 24.24], [9.53, 4.28, 25.94], [3.18, 3.06, 3.8], [3.18, 0.61, 5.53], [1.06, 1.83, 7.26], [3.18, 3.01, 9.01], [1.08, 1.83, 12.42], [1.08, 1.83, 16.37], [3.18, 0.61, 18.18], [3.18, 3.05, 19.92], [1.06, 1.83, 21.67], [3.18, 0.61, 23.41], [3.18, 3.06, 25.13], [5.29, 6.72, 3.8], [5.29, 4.28, 5.5], [3.18, 5.5, 7.23], [5.34, 6.75, 9.01], [5.29, 4.28, 10.67], [3.18, 5.49, 12.42], [5.27, 6.74, 14.4], [3.18, 5.49, 16.38], [5.3, 4.28, 18.22], [5.3, 6.72, 19.93], [3.18, 5.5, 21.67], [5.29, 4.28, 23.41], [5.29, 6.72, 25.13], [7.41, 3.06, 3.8], [7.41, 0.61, 5.5], [5.29, 1.83, 7.26], [7.41, 3.06, 9.01], [7.41, 0.61, 10.66], [5.27, 1.83, 12.42], [7.42, 3.03, 14.41], [5.28, 1.83, 16.37], [7.41, 0.61, 18.23], [7.41, 3.06, 19.93], [5.29, 1.83, 21.67], [7.41, 0.61, 23.41], [7.41, 3.06, 25.13], [9.52, 6.72, 3.8], [9.53, 4.28, 5.5], [7.41, 5.51, 7.26], [9.48, 6.75, 9.01], [9.53, 4.28, 10.67], [7.41, 5.52, 12.41], [9.56, 6.74, 14.4], [7.41, 5.5, 16.39], [9.52, 4.28, 18.22], [9.53, 6.72, 19.93], [7.41, 5.5, 21.67], [9.53, 4.28, 23.41], [9.53, 6.72, 25.13], [3.18, 3.06, 14.41]], "top_of_the_easiest_route_A": [[3.18, 3.06, 1.29], [3.18, 3.06, 27.63], [5.29, 6.72, 1.29], [5.29, 6.72, 27.63], [7.41, 3.06, 1.29], [7.41, 3.06, 27.63], [9.53, 6.72, 1.29], [9.53, 6.72, 27.63], [3.18, 0.61, 0.0], [1.06, 1.83, 1.96], [1.06, 1.83, 26.96], [5.29, 4.28, 0.0], [3.18, 5.5, 1.96], [3.18, 5.5, 26.96], [7.41, 0.61, 0.0], [5.29, 1.83, 1.96], [5.29, 1.83, 26.96], [9.53, 4.28, 0.0], [7.41, 5.5, 1.96], [7.41, 5.5, 26.96], [3.18, 0.61, 2.97], [1.06, 1.83, 4.66], [3.18, 3.06, 6.38], [3.18, 0.61, 8.09], [1.06, 1.84, 9.78], [3.2, 3.07, 11.48], [3.17, 0.58, 13.21], [3.26, 0.48, 15.75], [3.18, 3.06, 17.39], [1.06, 1.83, 19.12], [3.18, 0.61, 20.84], [3.18, 3.06, 22.54], [1.06, 1.83, 24.25], [3.18, 0.61, 25.95], [5.29, 4.28, 2.97], [3.18, 5.5, 4.66], [5.29, 6.72, 6.38], [5.29, 4.28, 8.09], [3.17, 5.5, 9.8], [5.28, 6.71, 11.49], [5.34, 4.3, 13.21], [5.31, 4.29, 15.69], [5.28, 6.72, 17.43], [3.18, 5.5, 19.12], [5.29, 4.28, 20.83], [5.29, 6.72, 22.54], [3.18, 5.5, 24.26], [5.29, 4.28, 25.95], [7.41, 0.61, 2.97], [5.29, 1.83, 4.66], [7.41, 3.06, 6.38], [7.41, 0.61, 8.08], [5.29, 1.83, 9.8], [7.39, 3.05, 11.49], [7.39, 0.6, 13.18], [7.46, 0.64, 15.75], [7.4, 3.05, 17.43], [5.29, 1.84, 19.12], [7.4, 0.61, 20.84], [7.41, 3.06, 22.54], [5.29, 1.83, 24.26], [7.41, 0.61, 25.95], [9.53, 4.28, 2.97], [7.41, 5.5, 4.66], [9.53, 6.72, 6.38], [9.53, 4.28, 8.09], [7.41, 5.5, 9.81], [9.52, 6.72, 11.51], [9.5, 4.29, 13.21], [9.46, 4.42, 15.75], [9.54, 6.73, 17.47], [7.42, 5.5, 19.14], [9.53, 4.28, 20.84], [9.53, 6.72, 22.55], [7.41, 5.5, 24.26], [9.53, 4.28, 25.95], [3.18, 3.06, 3.79], [3.18, 0.61, 5.5], [1.06, 1.83, 7.24], [3.18, 3.06, 8.99], [3.17, 0.62, 10.7], [1.76, 2.24, 15.04], [3.15, 0.63, 18.23], [3.17, 3.05, 19.92], [1.06, 1.83, 21.66], [3.18, 0.61, 23.42], [3.18, 3.06, 25.13], [5.29, 6.72, 3.79], [5.29, 4.28, 5.5], [3.18, 5.5, 7.24], [5.29, 6.72, 8.98], [5.3, 4.28, 10.69], [3.18, 5.47, 12.54], [5.25, 6.71, 14.51], [3.18, 5.5, 16.42], [5.29, 4.28, 18.22], [5.29, 6.72, 19.94], [3.18, 5.5, 21.68], [5.29, 4.28, 23.42], [5.29, 6.72, 25.13], [7.41, 3.06, 3.79], [7.41, 0.61, 5.5], [5.29, 1.83, 7.24], [7.41, 3.06, 8.98], [7.41, 0.61, 10.68], [5.26, 1.85, 12.54], [7.38, 3.02, 14.51], [5.29, 1.83, 16.42], [7.44, 0.63, 18.23], [7.41, 3.06, 19.94], [5.29, 1.84, 21.68], [7.41, 0.61, 23.42], [7.41, 3.06, 25.13], [9.53, 6.72, 3.79], [9.53, 4.28, 5.5], [7.41, 5.5, 7.24], [9.53, 6.72, 8.98], [9.53, 4.27, 10.7], [7.42, 5.5, 12.51], [9.59, 6.76, 14.46], [7.35, 5.47, 16.51], [9.53, 4.24, 18.23], [9.53, 6.72, 19.95], [7.41, 5.5, 21.69], [9.53, 4.28, 23.42], [9.53, 6.72, 25.13], [1.07, 1.84, 12.46]]}, "run_times": ["search for forms and paths on the learned potential PET-MAD (127 atoms): 578 s on 16 vCPUs (AMD EPYC).", "r²SCAN relaxations of forms, paths and saddles in the DFT code, 4 runs (127 atoms): 11 to 81 s each on one H100.", "force constants on the learned potential PET-MAD, from which DFT's optimiser starts, 3 runs (127 atoms): 37 to 112 s each on 8 vCPUs (AMD EPYC, Intel Xeon).", "search for forms and paths on the learned potential PET-MAD, 7 runs (127 atoms): 2 to 295 s each on 8 vCPUs (AMD EPYC, Intel Xeon).", "r²SCAN single point, with a search for lower electronic states, in the DFT code, 15 runs (127 to 432 atoms): 37 to 97 s each on one H100.", "PBEsol stresses of the perfect crystal, for its lattice, in the DFT code (2 atoms): 8 s on 16 vCPUs (AMD EPYC).", "PBEsol single point, with a search for lower electronic states, in the DFT code, 5 runs (127 atoms): 17 to 23 s each on one H100.", "RPBE stresses of the perfect crystal, for its lattice, in the DFT code (2 atoms): 8 s on 16 vCPUs (AMD EPYC).", "RPBE single point, with a search for lower electronic states, in the DFT code, 5 runs (127 atoms): 17 to 25 s each on one H100.", "r²SCAN single point, with a search for lower electronic states, in the DFT code (128 atoms): 44 s on one H200.", "PBEsol single point, with a search for lower electronic states, in the DFT code (128 atoms): 16 s on one H200.", "RPBE single point, with a search for lower electronic states, in the DFT code (128 atoms): 17 s on one H200.", "r²SCAN relaxations of forms, paths and saddles in the DFT code, 7 runs (127 atoms): 266 to 585 s each on 8 vCPUs (AMD EPYC 9755).", "r²SCAN single point, with a search for lower electronic states, in the DFT code (128 atoms): 322 s on 16 vCPUs (AMD EPYC).", "PBEsol single point, with a search for lower electronic states, in the DFT code (128 atoms): 93 s on 16 vCPUs (AMD EPYC).", "RPBE single point, with a search for lower electronic states, in the DFT code (128 atoms): 83 s on 16 vCPUs (AMD EPYC).", "r²SCAN relaxation (127 atoms): 193 s on 8 vCPUs (AMD EPYC 9755).", "r²SCAN relaxation (431 atoms): 18 s on one H100."]}